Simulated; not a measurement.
{"reaction": "Ru(CH3)Cp(CO)2 + Cl → Ru(CH2)Cp(CO)2 + HCl", "what": "Abstraction in the gas: Cl takes H from C.", "abbreviations": {"Cp": "cyclopentadienyl, C5H5"}, "about": "One reaction of two uncharged molecules in the gas. The first is a precursor for atomic layer or chemical vapour deposition, a fragment of one or the product of its earlier exchanges, and the other a co-reactant, etchant, by-product or radical that it may meet. Such reactions run where doses overlap, and are only analogues of those on a surface. The reaction was listed by rule, so the same pair may react faster in another way, and its molecules may never have been made. Each is taken as a monomer, though some, such as BH3 and many of Al's, dimerise. Formulas show which atoms are joined, and no multiple bonds.", "method": {"program": "PySCF 2.15.1, in Gaussian basis sets with density fitting. Elements beyond Kr have scalar-relativistic core potentials, and lighter ones no relativity.", "search": "The learned potential OrbMol-v2 searched each molecule's shapes, conformers and spins. It sought the path from random guesses with the bonds half made, and by drawing the free molecules together, and followed each saddle down on both sides. Isomers of one complex are taken to interconvert freely.", "structures": "The lowest few forms of each molecule and the lowest path's saddles were relaxed in ωB97X-D3(BJ), in def2-TZVP with def2-SVP on C and H. So were that path's intermediates, and the reactants' complex and the deepest one where the potential binds them by over 34 kJ/mol, in one whole spin. That functional also gave the harmonic vibrations (by finite differences), the dipoles, the Mayer bond orders and the Hirshfeld charges, whose free atoms are spherical, spin-restricted Hartree–Fock ones.", "energies": "Single points on those structures in def2-TZVPD, with no counterpoise correction. ωB97M-V is the main method, and each molecule has the spin that is lowest in it. Open shells are unrestricted, and so is a singlet saddle, pair's complex or molecule with a partly filled d shell, where ωB97X-D3(BJ) finds that lower. Those states were tested for stability only in that functional, from which the others start. The d⁰ molecules of Cr, Ru and Os were tested too, unless a doubt says otherwise, but are taken as open shells only where all four functionals prefer that by 8 kJ/mol or more, since exact exchange favours it. Other singlet molecules are restricted and untested. r²SCAN has no exact exchange, and usually puts barriers too low. Spin–orbit coupling is left out, but for the levels of free O, OH and halogen atoms, which are from separate first-order PBE0 runs in our DFT code.", "thermal_terms": "Ideal gases at 1 bar, of rigid rotors with unscaled harmonic vibrations, each in one conformer. The entropy of modes under about 100 cm⁻¹ is damped by Grimme's formula. All the methods share these terms.", "rates": "Transition-state theory from the free reactants over each saddle, with Eckart's tunnelling. That is in series with their meeting, as hard spheres 5 Å across, and with the products' parting, by detailed balance with such a meeting (or for a single product, with its falling apart at kT/h). They're forward rates, in the limit of high pressure, with any complex in a steady state. An error of 10 kJ/mol changes one eightfold at 300 °C. The shared entropies' error can be tenfold too, and isn't in the spread."}, "known_errors": ["Against measurements on small molecules, ωB97M-V missed three of our five marks. Its reaction enthalpies are off by 7 kJ/mol on average (8%) in 27 cases with no transition metal, which passed, and by 20 (24%) in 14 with one, which missed. Its 16 rates of abstraction are off threefold on average, which passed. Its 12 other rates are off twentyfold, and their changes between like cases by 106%, which missed. The worst are its only two of transition metals: Ti(NMe2)4 with NH3 is ten million times too slow, for no known reason, and Fe(CO)4 with H2, which changes spin, 20,000 times too fast. Its 20 activation energies are off by 7 kJ/mol (42%), which missed. In that order CCSD(T), which lacks that Ti case, is off by 6%, 16%, elevenfold, eightfold and 21%. Four more cases have no calculated rate. Nearly all the rates are of silanes and germanes, and none is of Mo, W, Ru, Rh or Ir, nor of an exchange between centres, a silylation, an addition to an oxo or a transfer of O.", "In 47 random cases with a rate, most of them small, a separate search from other random starts gave one over ten times higher in 1 (2%), by 300,000 times, and over ten times lower in 2.", "DFT refines only the potential's lowest saddle for a stage, unless that fails. "], "molecules": {"Ru(CH3)Cp(CO)2": {"spin": "singlet", "reacting_bonds": ["C–H 1.10 Å, order 0.96"], "charges_e": ["Ru +0.33", "C -0.25"], "dipole_D": 3.07, "symmetry_number": 1}, "Cl": {"spin": "doublet", "dipole_D": 0.0, "symmetry_number": 1}, "Ru(CH2)Cp(CO)2": {"spin": "doublet", "charges_e": ["Ru +0.33"], "dipole_D": 3.18, "symmetry_number": 1}, "HCl": {"spin": "singlet", "reacting_bonds": ["Cl–H 1.28 Å, order 0.99"], "charges_e": ["Cl -0.13"], "dipole_D": 1.26, "symmetry_number": 1}}, "reaction_enthalpy_at_298_K_kJ_mol": {"ωB97M-V": -15.3, "PW6B95-D3(BJ)": -15.5, "PBE0-D3(BJ)": -20.3, "r²SCAN-D4": -31.1, "range": "15.8 kJ/mol, 77% of their mean size", "signs": "agree"}, "of_which_zero_point_kJ_mol": -19.6, "reaction_entropy_at_298_K_J_mol_K": 37.8, "ωB97M-V_reaction_free_energy_at_1_bar_kJ_mol": {"100 °C": -29.5, "200 °C": -33.5, "300 °C": -37.5, "400 °C": -41.6}, "paths": [{"whole_spin": "doublet", "tries": 200, "path": "The lowest that one search found. A lower one may exist.", "another_search": "Those tries were in two searches, and the other's path is 0.0 powers of ten slower at 300 °C in ωB97M-V.", "stages": [{"no_barrier": "On the potential the free products can fall together into the reactants' complex with no barrier. ωB97X-D3(BJ) single points at 19 places on that approach, from +5 to -39 kJ/mol over those molecules in their lowest spins, show none over 4 kJ/mol, though one between two of them wouldn't show, and that functional and basis tend to bind more than ωB97M-V does."}], "lowest_complexes_found": [{"what": "the reactants' complex", "enthalpy_over_the_free_reactants_at_298_K_kJ_mol": {"ωB97M-V": -76.9, "PW6B95-D3(BJ)": -85.5, "PBE0-D3(BJ)": -83.4, "r²SCAN-D4": -97.3, "range": "20.4 kJ/mol, 24% of their mean size", "signs": "agree"}, "entropy_at_298_K_J_mol_K": -107.8, "parting": ["C–H 1.10 Å, order 0.95"], "forming": ["Cl–H 2.75 Å, order 0.00"], "other_bonds_between_the_two": ["Ru–Cl 2.74 Å, order 0.55"], "charge_on_the_first_reactants_atoms_e": 0.35, "spin_on_them": 0.7}]}], "rates": {"no_saddle": "The methods enter only by the reaction's free energy, so their agreement says nothing of the rate's error.", "°C": [100, 200, 300, 400], "log10_rate_constant_cm3_per_molecule_and_s": {"hard spheres": [-9.4, -9.3, -9.3, -9.3]}, "ωB97M-V_log10_chance_per_collision": [0.0, 0.0, 0.0, 0.0], "ωB97M-V_limited_at_300_°C_by": "the reactants' meeting, so this is only a ceiling, and the need to line up can make the real rate far lower"}, "run_times": ["search over shapes, conformers and spins, with the learned potential OrbMol-v2, 3 runs (2 to 19 atoms): 10 to 166 s each on 4 vCPUs (AMD EPYC).", "ωB97X-D3(BJ) relaxations and vibrations, and single points in four functionals, in PySCF, 2 runs (18 to 19 atoms): 2,323 to 2,860 s each on 8 vCPUs (AMD EPYC, Intel Xeon).", "ωB97X-D3(BJ) relaxations and vibrations, and single points in four functionals, in PySCF, 2 runs (1 to 2 atoms): 4 to 8 s each on 4 vCPUs (AMD EPYC).", "search for a reaction's path, with the learned potential OrbMol-v2, 2 runs (20 atoms): 606 to 650 s each on 16 vCPUs (AMD EPYC).", "ωB97X-D3(BJ) saddle search and vibrations, and single points in four functionals, in PySCF (20 atoms): 13,236 s on 8 vCPUs (AMD EPYC).", "ωB97X-D3(BJ) relaxation of a complex, its vibrations, and single points in four functionals, in PySCF, 2 runs (20 atoms): 5,625 to 6,670 s each on 8 vCPUs (AMD EPYC).", "ωB97X-D3(BJ) single points along a path, in PySCF (20 atoms): 1,713 s on 8 vCPUs (AMD EPYC)."]}